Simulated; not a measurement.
{"formula": "Ba2GeSe5", "space_group": "P2_1/c", "property": "effective masses", "method": {"name": "r²SCAN+rVV10 without spin–orbit coupling or phonons, as the bare bands' conductivity masses, averaged over each edge's carriers at 300 K", "program": "The DFT code and BoltzTraP2 26.3.1", "known_error": "In our tests against HSE06 with spin–orbit coupling, r²SCAN's mean masses were 8% off for the electrons of 12 semiconductors and 13% off for the holes of nine, which were mostly too light."}, "notes": ["A carrier's mass is the harmonic mean over directions.", "The distance to the next band is the least at one k-point, among the states within 0.1 eV of the edge.", "Coordinates of k are in the reciprocal axes of the conventional cell.", "The remaining notes are on the crystal's structure and ground state.", "The gap in r²SCAN+rVV10 is typically 20 to 30% too narrow, by our tests."], "structure": {"cell": {"a": 9.339, "b": 8.816, "c": 12.459, "beta": 113.45}, "sites": [["Ba", "4e", 0.035, 0.1241, 0.3441], ["Ba", "4e", 0.4244, 0.1349, 0.1748], ["Ge", "4e", 0.339, 0.7044, 0.9839], ["Se", "4e", 0.0599, 0.2418, 0.5998], ["Se", "4e", 0.1539, 0.5867, 0.4517], ["Se", "4e", 0.2707, 0.6294, 0.7884], ["Se", "4e", 0.2854, 0.5165, 0.0966], ["Se", "4e", 0.4158, 0.1854, 0.9082]], "relaxed_in": "r²SCAN+rVV10", "starting_structure": "a guess, made by putting other elements into another crystal's structure, and relaxing or resizing it with learned potentials"}, "values": {"electron_mass_mₑ": 0.77, "electron_masses_by_direction_mₑ": {"along b": 0.5, "along a": 0.57, "normal to the ab plane": 6.1}, "electron_density_of_states_mass_mₑ": 1.1, "effective_density_of_conduction_states_at_300_K_per_cm3": 3e+19, "conduction_bottom_at": "zone-boundary point k = (0.5, 0, 0)", "distance_to_the_next_conduction_band_eV": 0.0, "hole_mass_mₑ": 2.0, "hole_masses_by_direction_mₑ": {"along b": 1.3, "at 2° from a": 1.7, "at 2° from the normal to the ab plane": 7.4}, "hole_density_of_states_mass_mₑ": 5.3, "effective_density_of_valence_states_at_300_K_per_cm3": 3.1e+20, "valence_top_at": "zone-boundary point k = (0.5, 0, 0)", "distance_to_the_next_valence_band_eV": 0.0}, "ground_state": {"method": "r²SCAN+rVV10", "program": "dft", "energy_above_hull_meV_per_atom": 0, "magnetic_order": "none"}, "run_times": {"this_property": ["r²SCAN+rVV10 single point with band energies, 6 runs (32 atoms, 12 k-points): from 30 s (bands at 26 k-points) to 3.9 min (bands at 320 k-points) on 16 vCPUs (AMD EPYC), summing to 12 min.", "BoltzTraP2, band interpolation and Boltzmann transport (32 atoms, 12 bands, 490 irreducible k-points): 15 s on 4 vCPUs (AMD EPYC).", "Together these used 3.1 vCPU-hours."]}}